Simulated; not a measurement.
{"material": "P6₃/mmc WS₂(0001) on R-3 ZnTiO₃(0001)", "family": "junctions of semiconductors and insulators", "design": {"substrate": "ZnTiO3", "film": "WS2", "fit": 1}, "method": "One abrupt interface between two stoichiometric slabs in vacuum, at 0 K, with the film strained to the substrate. Indices are on the axes of each space group's standard setting. Each crystal was relaxed beforehand in r²SCAN+rVV10 in VASP. The learned potential PET-MAD ranked its faces and endings, and with D3 chose the arrangement, and but for magnetic metals and some other magnets set the film's thinning and inner displacements and each slab's far face, which DFT holds as they are. r²SCAN+rVV10 in our DFT code (PAW, 480 eV, dipole correction) relaxed up to 6 Å on each side of the interface, and the same atoms of each slab alone, for up to three pairs of endings. The values are those of the pair with the highest work of separation less the cost of its two cuts, which is the potential's less what the bare slabs gain in DFT. Band edges are those of the unstrained bulk crystals in HSE06, plus any spin–orbit shift from r²SCAN in VASP, lined up by the atoms' potentials in each slab's middle, and followed to the interface along any field there.", "check_against_measurements": {"summary": "The valence offsets were compared with published measurements on 103 pairs, whatever face was measured, and the conduction offsets on 40, many of them derived from measured gaps. They were 0.91 and 0.93 eV off (root mean square). Half of the valence offsets were within 0.38 eV, but 19 missed by over 1 eV, and the worst by 3.9 eV. Sorted afterwards, those with a face that is said to be made neutral by a partly filled plane, or with a warning of a field, did no better than predicting no change, and those with a gap of over 6 eV were about 1.2 eV off. The work and the dipole are unchecked. About a fifth of the library was added after this comparison: most of its magnets, ordered alloys and semimetals, every crystal of over 24 atoms, and those with Pr, Nd or a noble gas.", "properties": {"valence offset": {"bar": "missed, with a mean error in a change of 0.92 eV, against a bar of 0.35 and 1.76 for predicting no change", "least_change_taken_as_resolved": "0.95 eV"}, "conduction offset": {"bar": "missed, with a mean error in a change of 0.70 eV, against a bar of 0.35 and 1.42 for predicting no change", "least_change_taken_as_resolved": "0.95 eV"}}}, "known_limit": "Our DFT code often warns that a k-mesh, which is shifted off Γ, lacks the crystal's symmetry. For 107 bulk crystals with that warning, the HSE06 gaps were within 0.1 eV of VASP's. Its effect on the slabs is untested.", "warnings": ["Nothing tests how far the two crystals would react in time, or whether this interface could be grown. Other faces, endings or oxygen contents can give very different values."], "caution": "Some of these results are doubtful; see the notes after them.", "substrate": {"formula": "ZnTiO3", "space_group": "R-3", "lattice_lengths_A": [5.069, 5.069, 13.822], "face": "(0001)", "cells_in_the_ending": 1, "outer_planes_before_relaxing": "Zn, O₃ at 0.8 Å, Ti at 1.6 Å, Ti at 2.2 Å", "on_the_relaxed_bare_face": "each element's outermost atom lies at a depth of 0.0 Å for Zn, 0.2 Å for O and 1.1 Å for Ti", "hse06_gap_eV": 4.76, "r2scan_rvv10_gap_without_spin_orbit_coupling_eV": 3.45, "spin_orbit_coupling_included": true, "bare_ionisation_energy_eV": 7.42, "bare_electron_affinity_eV": 2.66}, "film": {"formula": "WS2", "space_group": "P6_3/mmc", "lattice_lengths_A": [3.167, 3.167, 12.419], "face": "(0001)", "cells_in_the_ending": 1, "outer_planes_before_relaxing": "S, W at 1.6 Å", "on_the_relaxed_bare_face": "each element's outermost atom lies at a depth of 0.0 Å for S and 1.5 Å for W", "note": "The lattice lengths are the unstrained crystal's, and the bare levels the strained film's.", "hse06_gap_eV": 1.5, "r2scan_rvv10_gap_without_spin_orbit_coupling_eV": 1.11, "spin_orbit_coupling_included": true, "bare_ionisation_energy_eV": 5.71, "bare_electron_affinity_eV": 4.2}, "fit": "7 cells of WS₂(0001) on 3 of ZnTiO₃(0001), with [1-540] along [10-10], in 66.8 Å² and 204 atoms; the film is strained by +4.8% and +4.8% in the plane and −1.7% along its normal", "values": {"valence_offset_eV": 1.18, "conduction_offset_eV": -2.08, "work_of_separation_J_per_m2": 0.45, "shortest_distance_across_A": 2.74, "interface_dipole_eV": -0.54, "alignment": "straddling (type I), with the lower conduction edge in WS₂ and the higher valence edge in WS₂"}, "standard_errors": {}, "definitions": {"valence_offset_eV": "The film's valence edge less the substrate's.", "conduction_offset_eV": "The film's conduction edge less the substrate's.", "work_of_separation_J_per_m2": "The energy to part the interface into two relaxed slabs, with the film still strained.", "shortest_distance_across_A": "The shortest distance between an atom of the substrate and one of the film.", "interface_dipole_eV": "How far joining raises the film's levels against the substrate's, from where a common vacuum level puts them."}, "search": ["the learned potential PET-MAD, with D3's dispersion, relaxed 32 placings, and has a work of separation of 0.53 J/m² for this one", "ZnTiO₃ ends, before relaxing and in one cell of its face, in Zn, O₃ at 0.8 Å, Ti at 1.6 Å, Ti at 2.2 Å", "WS₂ ends, before relaxing and in one cell of its face, in S, W at 1.6 Å"], "other_endings": [], "bonding": "shortest distance across 2.74 Å (S–Zn, the film's atom first); contacts within 1.17 times their covalent radii and 0.7 Å of both atoms' shortest: none", "structure": {"cell_A": [[0.0, 8.78, 0.0], [-7.604, -4.39, 0.0], [0.0, 0.0, 53.76]], "symbols": "Zn O O O Ti Ti O O O Zn Zn O O O Ti Ti O O O Zn Zn O O O Ti Ti O O O Zn Zn O O O Ti Ti O O O Zn Zn O O O Ti Ti O O O Zn Zn O O O Ti Ti O O O Zn Zn O O O Ti Ti O O O Zn Zn O O O Ti Ti O O O Zn Zn O O O Ti Ti O O O Zn Zn O O O Ti Ti O O O Zn Zn O O O Ti Ti O O O Zn Zn O O O Ti Ti O O O Zn S W S S W S S W S S W S S W S S W S S W S S W S S W S S W S S W S S W S S W S S W S S W S S W S S W S S W S S W S S W S S W S S W S S W S S W S S W S S W S S W S S W S", "substrate_atoms": 120, "positions_from_the_learned_potential_A": [[-5.07, -0.0, 6.61], [-1.86, 0.05, 6.84], [-1.65, 2.76, 6.85], [-4.1, 1.58, 6.85], [-5.07, 2.92, 7.67], [-2.54, 1.46, 8.16], [-5.79, 4.33, 9.03], [-5.93, 1.6, 9.02], [-3.49, 2.84, 9.03], [-5.07, -0.0, 9.89], [-5.07, 2.93, 10.6], [-1.83, 3.0, 11.45], [-4.22, 1.3, 11.45], [-1.55, 0.09, 11.45], [-2.53, 1.46, 12.26], [-5.07, -0.0, 12.82], [-3.23, 2.85, 13.64], [-3.39, 0.16, 13.64], [-0.98, 1.38, 13.64], [-5.07, 2.93, 14.47], [-2.53, 1.46, 15.22], [-4.37, 1.54, 16.05], [-4.22, 4.23, 16.05], [-6.62, 3.01, 16.05], [-5.07, -0.0, 16.87], [-5.07, 2.93, 17.43], [-5.77, 1.39, 18.25], [-3.39, 3.09, 18.25], [-6.05, 4.3, 18.25], [-2.54, 1.46, 19.09], [-5.08, 0.0, 19.84], [-1.84, 0.05, 20.65], [-1.67, 2.77, 20.65], [-4.12, 1.55, 20.66], [-5.08, 2.92, 21.55], [-2.52, 1.46, 22.0], [-5.75, 4.37, 22.84], [-5.99, 1.63, 22.83], [-3.49, 2.78, 22.84], [-5.05, 0.05, 23.32], [-0.0, -0.0, 6.61], [-4.39, 4.44, 6.84], [-4.19, -1.63, 6.85], [-6.64, -2.81, 6.85], [-0.0, 2.92, 7.67], [-5.07, 5.85, 8.16], [-0.72, 4.33, 9.03], [-0.86, 1.6, 9.02], [-6.03, -1.55, 9.03], [-0.0, 8.78, 9.89], [-0.0, 2.93, 10.6], [-4.37, -1.39, 11.45], [-6.75, -3.09, 11.45], [-4.09, 4.48, 11.45], [-5.07, -2.93, 12.26], [-0.0, 0.0, 12.82], [-5.77, -1.54, 13.64], [-5.92, 4.55, 13.64], [-3.52, 5.77, 13.64], [-7.6, -1.46, 14.47], [-5.07, -2.93, 15.22], [-6.9, -2.85, 16.05], [-6.75, -0.16, 16.05], [-1.55, 3.01, 16.05], [-0.0, 0.0, 16.87], [-7.6, -1.46, 17.43], [-0.7, 1.39, 18.25], [-5.92, -1.3, 18.25], [-0.98, 4.3, 18.25], [-5.07, 5.85, 19.09], [-0.0, 0.01, 19.83], [-4.36, 4.44, 20.67], [-4.2, -1.61, 20.65], [-6.64, -2.83, 20.65], [-7.6, -1.46, 21.55], [-5.07, -2.91, 22.0], [-0.76, 4.34, 22.8], [-0.85, 1.57, 22.81], [-6.01, -1.52, 22.8], [-7.58, 4.35, 23.32], [-2.54, 4.39, 6.61], [-6.93, 0.05, 6.84], [-6.72, 2.76, 6.85], [-1.57, 5.97, 6.85], [-2.54, 7.31, 7.67], [-0.0, 5.85, 8.16], [-3.25, -0.06, 9.03], [-3.4, 5.99, 9.02], [-0.96, 7.23, 9.03], [-2.54, 4.39, 9.89], [-2.54, 7.32, 10.6], [-6.9, 3.0, 11.45], [-1.68, 5.69, 11.45], [-6.62, 0.09, 11.45], [-0.0, 5.85, 12.26], [-2.53, 4.39, 12.82], [-0.7, 7.24, 13.64], [-0.85, 4.55, 13.64], [-6.05, 1.38, 13.64], [-2.53, 7.32, 14.47], [-0.0, 5.85, 15.22], [-1.83, 5.93, 16.05], [-1.68, -0.16, 16.05], [-4.09, -1.38, 16.05], [-2.53, 4.39, 16.87], [-2.53, -1.46, 17.43], [-3.23, 5.78, 18.25], [-0.85, 7.48, 18.25], [-3.52, -0.09, 18.25], [-0.0, 5.85, 19.09], [-2.53, 4.39, 19.84], [-6.91, 0.06, 20.65], [-6.74, 2.79, 20.66], [-1.58, 5.95, 20.65], [-2.54, -1.46, 21.55], [-0.03, 5.84, 22.0], [-3.23, -0.04, 22.83], [-3.43, 6.01, 22.84], [-0.97, 7.2, 22.84], [-2.59, 4.38, 23.31], [-1.92, 3.48, 47.15], [-3.73, 4.11, 45.63], [-1.92, 3.48, 44.11], [-3.73, 4.1, 41.03], [-1.92, 3.47, 39.51], [-3.74, 4.1, 37.99], [-1.92, 3.47, 34.92], [-3.74, 4.1, 33.4], [-1.92, 3.47, 31.88], [-3.71, 4.13, 28.79], [-1.87, 3.51, 27.3], [-3.66, 4.16, 25.76], [-7.35, -3.42, 47.15], [-1.56, 1.6, 45.63], [-7.35, -3.42, 44.11], [-1.56, 1.59, 41.03], [-7.36, -3.43, 39.51], [-1.56, 1.59, 37.99], [-7.35, -3.43, 34.92], [-1.56, 1.59, 33.4], [-7.35, -3.43, 31.88], [-1.53, 1.63, 28.83], [-7.33, -3.37, 27.3], [-1.53, 1.63, 25.79], [-3.01, 0.34, 47.15], [-4.82, 0.97, 45.63], [-3.01, 0.35, 44.11], [-4.82, 0.96, 41.03], [-3.01, 0.34, 39.51], [-4.82, 0.96, 37.99], [-3.01, 0.34, 34.92], [-4.82, 0.96, 33.4], [-3.01, 0.34, 31.88], [-4.79, 1.01, 28.78], [-2.96, 0.37, 27.29], [-4.78, 0.96, 25.77], [-5.18, 2.85, 47.15], [-6.99, 3.48, 45.63], [-5.18, 2.85, 44.11], [-6.99, 3.47, 41.03], [-5.18, 2.85, 39.51], [-6.99, 3.47, 37.99], [-5.18, 2.85, 34.92], [-6.99, 3.47, 33.4], [-5.18, 2.85, 31.88], [-6.95, 3.51, 28.78], [-5.14, 2.89, 27.25], [-6.99, 3.53, 25.77], [-0.84, 6.61, 47.15], [-2.65, 7.24, 45.63], [-0.83, 6.62, 44.11], [-2.65, 7.24, 41.03], [-0.84, 6.61, 39.51], [-2.65, 7.24, 37.99], [-0.84, 6.61, 34.92], [-2.65, 7.24, 33.4], [-0.84, 6.61, 31.88], [-2.61, -1.51, 28.82], [-0.81, 6.64, 27.29], [-2.61, -1.51, 25.77], [-4.09, 5.99, 47.15], [-5.91, -2.16, 45.63], [-4.09, 5.99, 44.11], [-5.91, -2.17, 41.03], [-4.1, 5.98, 39.51], [-5.91, -2.17, 37.99], [-4.09, 5.98, 34.92], [-5.91, -2.17, 33.4], [-4.1, 5.98, 31.88], [-5.87, -2.13, 28.83], [-4.06, 6.03, 27.29], [-5.87, -2.14, 25.78], [-6.27, -0.28, 47.15], [-0.47, 4.73, 45.63], [-6.27, -0.28, 44.11], [-0.48, 4.73, 41.03], [-6.27, -0.29, 39.51], [-0.48, 4.73, 37.99], [-6.27, -0.29, 34.92], [-0.48, 4.73, 33.4], [-6.27, -0.29, 31.88], [-0.44, 4.77, 28.82], [-6.25, -0.27, 27.3], [-0.43, 4.77, 25.79]], "relaxed_positions_A": [[-5.07, -0.0, 6.61], [-1.86, 0.05, 6.84], [-1.65, 2.76, 6.85], [-4.1, 1.58, 6.85], [-5.07, 2.92, 7.67], [-2.54, 1.46, 8.16], [-5.79, 4.33, 9.03], [-5.93, 1.6, 9.02], [-3.49, 2.84, 9.03], [-5.07, -0.0, 9.89], [-5.07, 2.93, 10.6], [-1.83, 3.0, 11.45], [-4.22, 1.3, 11.45], [-1.55, 0.09, 11.45], [-2.53, 1.46, 12.26], [-5.07, 0.0, 12.82], [-3.23, 2.85, 13.64], [-3.39, 0.16, 13.64], [-0.98, 1.38, 13.64], [-5.07, 2.93, 14.47], [-2.53, 1.46, 15.22], [-4.37, 1.54, 16.05], [-4.22, 4.23, 16.05], [-6.62, 3.01, 16.05], [-5.07, 0.0, 16.87], [-5.07, 2.93, 17.43], [-5.77, 1.39, 18.25], [-3.39, 3.09, 18.25], [-6.05, 4.3, 18.25], [-2.54, 1.46, 19.08], [-5.07, -0.0, 19.81], [-1.83, 0.05, 20.66], [-1.68, 2.77, 20.66], [-4.12, 1.55, 20.68], [-5.07, 2.92, 21.56], [-2.52, 1.46, 22.0], [-5.73, 4.36, 22.86], [-5.99, 1.64, 22.85], [-3.5, 2.78, 22.86], [-5.05, 0.04, 23.21], [-0.0, -0.0, 6.61], [-4.39, 4.44, 6.84], [-4.19, -1.63, 6.85], [-6.64, -2.81, 6.85], [-0.0, 2.92, 7.67], [-5.07, 5.85, 8.16], [-0.72, 4.33, 9.03], [-0.86, 1.6, 9.02], [-6.03, -1.55, 9.03], [-0.0, 8.78, 9.89], [-0.0, 2.93, 10.6], [-4.37, -1.39, 11.45], [-6.75, -3.09, 11.45], [-4.09, 4.48, 11.45], [-5.07, -2.93, 12.26], [0.0, 0.0, 12.82], [-5.77, -1.54, 13.64], [-5.92, 4.55, 13.64], [-3.52, 5.77, 13.64], [-7.6, -1.46, 14.47], [-5.07, -2.93, 15.22], [-6.9, -2.85, 16.05], [-6.75, -0.16, 16.05], [-1.55, 3.01, 16.05], [0.0, 0.0, 16.87], [-7.6, -1.46, 17.43], [-0.7, 1.39, 18.25], [-5.92, -1.3, 18.25], [-0.98, 4.3, 18.25], [-5.07, 5.85, 19.08], [-0.0, 0.0, 19.81], [-4.35, 4.44, 20.68], [-4.2, -1.61, 20.66], [-6.63, -2.84, 20.66], [-7.6, -1.46, 21.54], [-5.07, -2.91, 22.0], [-0.73, 4.33, 22.81], [-0.85, 1.59, 22.82], [-6.02, -1.53, 22.81], [-7.58, 4.35, 23.21], [-2.54, 4.39, 6.61], [-6.93, 0.05, 6.84], [-6.72, 2.76, 6.85], [-1.57, 5.97, 6.85], [-2.54, 7.31, 7.67], [-0.0, 5.85, 8.16], [-3.25, -0.06, 9.03], [-3.4, 5.99, 9.02], [-0.96, 7.23, 9.03], [-2.54, 4.39, 9.89], [-2.54, 7.32, 10.6], [-6.9, 3.0, 11.45], [-1.68, 5.69, 11.45], [-6.62, 0.09, 11.45], [0.0, 5.85, 12.26], [-2.53, 4.39, 12.82], [-0.7, 7.24, 13.64], [-0.85, 4.55, 13.64], [-6.05, 1.38, 13.64], [-2.53, 7.32, 14.47], [0.0, 5.85, 15.22], [-1.83, 5.93, 16.05], [-1.68, -0.16, 16.05], [-4.09, -1.38, 16.05], [-2.53, 4.39, 16.87], [-2.53, -1.46, 17.43], [-3.23, 5.78, 18.25], [-0.85, 7.48, 18.25], [-3.52, -0.09, 18.25], [-0.0, 5.85, 19.07], [-2.54, 4.39, 19.81], [-6.9, 0.06, 20.66], [-6.74, 2.79, 20.68], [-1.58, 5.95, 20.66], [-2.54, -1.46, 21.55], [-0.02, 5.85, 22.0], [-3.21, -0.05, 22.85], [-3.43, 6.02, 22.86], [-0.98, 7.19, 22.85], [-2.58, 4.38, 23.19], [-1.9, 3.51, 47.17], [-3.71, 4.13, 45.65], [-1.9, 3.51, 44.13], [-3.71, 4.13, 41.06], [-1.9, 3.5, 39.54], [-3.71, 4.13, 38.02], [-1.9, 3.5, 34.95], [-3.71, 4.13, 33.43], [-1.9, 3.5, 31.91], [-3.71, 4.13, 28.8], [-1.89, 3.51, 27.31], [-3.68, 4.16, 25.77], [-7.33, -3.39, 47.17], [-1.54, 1.63, 45.65], [-7.33, -3.39, 44.13], [-1.54, 1.62, 41.06], [-7.33, -3.4, 39.54], [-1.54, 1.62, 38.02], [-7.33, -3.4, 34.95], [-1.54, 1.62, 33.43], [-7.33, -3.4, 31.91], [-1.54, 1.62, 28.83], [-7.33, -3.38, 27.31], [-1.54, 1.63, 25.79], [-2.98, 0.37, 47.17], [-4.8, 1.0, 45.65], [-2.98, 0.37, 44.13], [-4.8, 0.99, 41.06], [-2.99, 0.36, 39.54], [-4.8, 0.99, 38.02], [-2.99, 0.36, 34.95], [-4.8, 0.99, 33.43], [-2.99, 0.36, 31.91], [-4.79, 1.01, 28.8], [-2.97, 0.36, 27.3], [-4.78, 0.97, 25.78], [-5.16, 2.88, 47.17], [-6.97, 3.51, 45.65], [-5.16, 2.88, 44.13], [-6.97, 3.5, 41.06], [-5.16, 2.87, 39.54], [-6.97, 3.5, 38.02], [-5.16, 2.87, 34.95], [-6.97, 3.5, 33.43], [-5.16, 2.87, 31.91], [-6.95, 3.5, 28.8], [-5.15, 2.88, 27.26], [-6.99, 3.52, 25.78], [-0.81, 6.64, 47.17], [-2.62, 7.27, 45.65], [-0.81, 6.64, 44.13], [-2.62, 7.26, 41.06], [-0.81, 6.64, 39.54], [-2.63, 7.26, 38.02], [-0.81, 6.64, 34.95], [-2.63, 7.26, 33.43], [-0.81, 6.64, 31.91], [-2.62, -1.51, 28.83], [-0.82, 6.64, 27.3], [-2.62, -1.51, 25.78], [-4.07, 6.01, 47.17], [-5.88, -2.14, 45.65], [-4.07, 6.02, 44.13], [-5.88, -2.15, 41.06], [-4.07, 6.01, 39.54], [-5.88, -2.15, 38.02], [-4.07, 6.01, 34.95], [-5.88, -2.14, 33.43], [-4.07, 6.01, 31.91], [-5.88, -2.14, 28.83], [-4.06, 6.02, 27.3], [-5.88, -2.15, 25.79], [-6.24, -0.26, 47.17], [-0.45, 4.76, 45.65], [-6.24, -0.25, 44.13], [-0.45, 4.75, 41.06], [-6.25, -0.26, 39.54], [-0.45, 4.75, 38.02], [-6.24, -0.26, 34.95], [-0.45, 4.75, 33.43], [-6.24, -0.26, 31.91], [-0.45, 4.76, 28.83], [-6.24, -0.27, 27.31], [-0.44, 4.76, 25.79]], "largest_force_eV_per_A": 0.032}, "notes_on_the_results": {"warnings": ["In the slab of WS₂, the elements' potentials have shifted from the bulk's by amounts that differ by 0.28 eV, and their mean places its edges.", "Alone, the slab of WS₂ has states deep in its gap, as a face that isn't fully reconstructed does. Its bare levels, the dipole and the work may therefore be far from a real surface's, and so may the line-up where the crystals hardly bond."]}, "run_times": ["structure search with the learned potential PET-MAD and D3 (204 atoms): 551 s on 16 vCPUs (AMD EPYC).", "r²SCAN+rVV10 potentials and edges of a bulk crystal in our DFT code, 2 runs (6 to 10 atoms): 7 to 10 s each on 16 vCPUs (AMD EPYC).", "HSE06 band edges of a bulk crystal in our DFT code, 2 runs (6 to 10 atoms): 10 s each on 16 vCPUs (AMD EPYC).", "r²SCAN+rVV10 relaxation of a slab in our DFT code, 3 runs (84 to 204 atoms): 66 to 553 s each on 16 vCPUs (AMD EPYC, Intel Xeon).", "r²SCAN+rVV10 single point of a slab in our DFT code (204 atoms): 220 s on 60 vCPUs (AMD EPYC).", "r²SCAN+rVV10 single point of a slab in our DFT code, 2 runs (84 to 120 atoms): 101 to 147 s each on 16 vCPUs (Intel Xeon)."]}